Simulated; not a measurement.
{"series": "HfAl (CrB type) with any excess held in solution", "what_changes": "the composition", "about": "These values are gathered from the members' own records, and the series may have further members that aren't given here. A pair of members is compared in the methods that have both. The methods disagree on it if two put it in opposite orders, each by more than any stated margin, and it's otherwise too close to tell if one is within that margin. Signs are counted likewise. A percentage is null where the mean size is within the margin. Agreement between methods doesn't show that they're right.", "quantities": [{"quantity": "the activation energy for carrying Al through the bulk, in the direction where it's least, in eV", "methods_and_checks": ["Plane-wave DFT, on the structures of each member's meta-GGA, which began from a learned potential's search. PBEsol and RPBE are single points. An activation energy is the slope of the net transport's Arrhenius plot at 300 °C, with dilute defects in equilibrium, and includes their formation. In a compound a tracer's can be lower. This method missed its lab check. The main method differed from the measured values of 12 energies of vacancies' formation and migration by 12% on average; 5 elements' activation energies of self-diffusion by 3% on average; 5 elements' diffusion coefficients at high temperatures by a factor of 6.9 on average (all too low); 7 tracers' activation energies in compounds by 27% on average (5 too high); and 4 tracers' diffusion coefficients in compounds by a factor of 110 on average (all too low). Those are in Al, Co, Cu, Mo, MoSi2, Ni2Si, Ni3Al, NiAl, TiAl and W, and we found no firm value for Ru, Rh or Ir. Only the compounds' tracers were outside our limits. Compounds were taken as exactly stoichiometric, though a slight excess of one element can move their energies by more than these misses."], "members": [{"member": "0.2 at.% more Hf", "note": "For the Al vacancy: The potential's search left paths untried or unsettled that might be lower along b. For the Hf antisite with a vacancy: The potential's search left paths untried or unsettled that might be lower along b.", "r²SCAN": 2.4, "PBEsol": 2.39, "RPBE": 2.21}, {"member": "stoichiometric", "note": "For the Al vacancy: The potential's search left paths untried or unsettled that might be lower along b. For the Hf antisite with a vacancy: The potential's search left paths untried or unsettled that might be lower along b.", "r²SCAN": 3.32, "PBEsol": 3.11, "RPBE": 2.89}, {"member": "0.2 at.% more Al", "note": "For the Al vacancy: The potential's search left paths untried or unsettled that might be lower along b. For the Al antisite with a vacancy: The potential's search left paths untried or unsettled that might be lower.", "r²SCAN": 2.92, "PBEsol": 2.7, "RPBE": 2.7}], "agreement": {"margin": 0.05, "all methods": {"on_each_member's_sign": {"agree": 3, "disagree": 0}, "on_each_pair's_order": {"agree": 3, "disagree": 0}}, "PBEsol against r²SCAN": {"on_each_member's_sign": {"agree": 3, "disagree": 0}, "on_each_pair's_order": {"agree": 3, "disagree": 0}, "mean_difference": -0.147, "mean_absolute_difference_as_percent_of_the_mean_size": 5.1, "mean_absolute_difference_in_changes_between_members_as_percent_of_their_mean_size": 22.8}, "RPBE against r²SCAN": {"on_each_member's_sign": {"agree": 3, "disagree": 0}, "on_each_pair's_order": {"agree": 3, "disagree": 0}, "mean_difference": -0.28, "mean_absolute_difference_as_percent_of_the_mean_size": 9.7, "mean_absolute_difference_in_changes_between_members_as_percent_of_their_mean_size": 26.1}}}, {"quantity": "the activation energy for carrying Hf through the bulk, in the direction where it's least, in eV", "methods_and_checks": ["Plane-wave DFT, on the structures of each member's meta-GGA, which began from a learned potential's search. PBEsol and RPBE are single points. An activation energy is the slope of the net transport's Arrhenius plot at 300 °C, with dilute defects in equilibrium, and includes their formation. In a compound a tracer's can be lower. This method missed its lab check. The main method differed from the measured values of 12 energies of vacancies' formation and migration by 12% on average; 5 elements' activation energies of self-diffusion by 3% on average; 5 elements' diffusion coefficients at high temperatures by a factor of 6.9 on average (all too low); 7 tracers' activation energies in compounds by 27% on average (5 too high); and 4 tracers' diffusion coefficients in compounds by a factor of 110 on average (all too low). Those are in Al, Co, Cu, Mo, MoSi2, Ni2Si, Ni3Al, NiAl, TiAl and W, and we found no firm value for Ru, Rh or Ir. Only the compounds' tracers were outside our limits. Compounds were taken as exactly stoichiometric, though a slight excess of one element can move their energies by more than these misses."], "members": [{"member": "0.2 at.% more Hf", "note": "For the Al vacancy: The potential's search left paths untried or unsettled that might be lower along b. For the Hf antisite with a vacancy: The potential's search left paths untried or unsettled that might be lower along b.", "r²SCAN": 2.31, "PBEsol": 2.24, "RPBE": 2.04}, {"member": "stoichiometric", "note": "For the Al vacancy: The potential's search left paths untried or unsettled that might be lower along b. For the Hf antisite with a vacancy: The potential's search left paths untried or unsettled that might be lower along b.", "r²SCAN": 4.32, "PBEsol": 4.0, "RPBE": 3.82}, {"member": "0.2 at.% more Al", "note": "For the Al vacancy: The potential's search left paths untried or unsettled that might be lower along b. For the Al antisite with a vacancy: The potential's search left paths untried or unsettled that might be lower.", "r²SCAN": 4.02, "PBEsol": 3.91, "RPBE": 3.62}], "agreement": {"margin": 0.05, "all methods": {"on_each_member's_sign": {"agree": 3, "disagree": 0}, "on_each_pair's_order": {"agree": 3, "disagree": 0}}, "PBEsol against r²SCAN": {"on_each_member's_sign": {"agree": 3, "disagree": 0}, "on_each_pair's_order": {"agree": 3, "disagree": 0}, "mean_difference": -0.167, "mean_absolute_difference_as_percent_of_the_mean_size": 4.7, "mean_absolute_difference_in_changes_between_members_as_percent_of_their_mean_size": 12.4}, "RPBE against r²SCAN": {"on_each_member's_sign": {"agree": 3, "disagree": 0}, "on_each_pair's_order": {"agree": 3, "disagree": 0}, "mean_difference": -0.39, "mean_absolute_difference_as_percent_of_the_mean_size": 11.0, "mean_absolute_difference_in_changes_between_members_as_percent_of_their_mean_size": 11.4}}}, {"quantity": "the activation energy for carrying whole formula units through the bulk, in the direction where it's least, in eV", "methods_and_checks": ["Plane-wave DFT, on the structures of each member's meta-GGA, which began from a learned potential's search. PBEsol and RPBE are single points. An activation energy is the slope of the net transport's Arrhenius plot at 300 °C, with dilute defects in equilibrium, and includes their formation. In a compound a tracer's can be lower. This method missed its lab check. The main method differed from the measured values of 12 energies of vacancies' formation and migration by 12% on average; 5 elements' activation energies of self-diffusion by 3% on average; 5 elements' diffusion coefficients at high temperatures by a factor of 6.9 on average (all too low); 7 tracers' activation energies in compounds by 27% on average (5 too high); and 4 tracers' diffusion coefficients in compounds by a factor of 110 on average (all too low). Those are in Al, Co, Cu, Mo, MoSi2, Ni2Si, Ni3Al, NiAl, TiAl and W, and we found no firm value for Ru, Rh or Ir. Only the compounds' tracers were outside our limits. Compounds were taken as exactly stoichiometric, though a slight excess of one element can move their energies by more than these misses."], "members": [{"member": "0.2 at.% more Hf", "note": "For the Al vacancy: The potential's search left paths untried or unsettled that might be lower along b. For the Hf antisite with a vacancy: The potential's search left paths untried or unsettled that might be lower along b.", "r²SCAN": 2.6, "PBEsol": 2.42, "RPBE": 2.18}, {"member": "stoichiometric", "note": "For the Al vacancy: The potential's search left paths untried or unsettled that might be lower along b. For the Hf antisite with a vacancy: The potential's search left paths untried or unsettled that might be lower along b.", "r²SCAN": 4.32, "PBEsol": 4.0, "RPBE": 3.82}, {"member": "0.2 at.% more Al", "note": "For the Al vacancy: The potential's search left paths untried or unsettled that might be lower along b. For the Al antisite with a vacancy: The potential's search left paths untried or unsettled that might be lower.", "r²SCAN": 4.02, "PBEsol": 3.91, "RPBE": 3.62}], "agreement": {"margin": 0.05, "all methods": {"on_each_member's_sign": {"agree": 3, "disagree": 0}, "on_each_pair's_order": {"agree": 3, "disagree": 0}}, "PBEsol against r²SCAN": {"on_each_member's_sign": {"agree": 3, "disagree": 0}, "on_each_pair's_order": {"agree": 3, "disagree": 0}, "mean_difference": -0.203, "mean_absolute_difference_as_percent_of_the_mean_size": 5.6, "mean_absolute_difference_in_changes_between_members_as_percent_of_their_mean_size": 12.2}, "RPBE against r²SCAN": {"on_each_member's_sign": {"agree": 3, "disagree": 0}, "on_each_pair's_order": {"agree": 3, "disagree": 0}, "mean_difference": -0.44, "mean_absolute_difference_as_percent_of_the_mean_size": 12.1, "mean_absolute_difference_in_changes_between_members_as_percent_of_their_mean_size": 5.8}}}]}